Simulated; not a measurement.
{"series": "On the (10-14) face of a dichloride of the CdCl₂ type, a metal atom takes 2 PMe₃", "what_changes": "the compound", "about": "These values are gathered from the members' own records, and the series may have further members that aren't given here. A pair of members is compared in the methods that have both. The methods disagree on it if two put it in opposite orders, each by more than any stated margin, and it's otherwise too close to tell if one is within that margin. Signs are counted likewise. A percentage is null where the mean size is within the margin. Agreement between methods doesn't show that they're right.", "quantities": [{"quantity": "the energy to take up the last ligand, in eV", "methods_and_checks": ["A model of a step in thermal atomic layer etching. Materials and reagents are varied systematically, so this pair needn't be a known or workable etch. Each value is the energy of its equation's right side less the left, so a large positive one is a very unfavourable step. What isn't in square brackets is a gas. Each gas is the one written molecule, though some would condense or form dimers, as those of Al and Ga do strongly. Plane-wave PAW DFT, with no zero-point terms. Learned potentials proposed the structures, r²SCAN+rVV10 converged them, and any other method is a single point on those. RPBE has no dispersion term, so can put a state that dispersion binds, as it does a large adsorbed molecule, far too high. This sort of step hasn't been checked against measurements on surfaces. With two or more ligands on the atom, one search alone can miss a far lower form. "], "members": [{"member": "FeCl₂", "note": "[Fe with 1 PMe₃] + PMe₃ → [Fe with 2 PMe₃]. With 2 PMe₃, 2 of the surface's own Cl have gone to new sites, and that state's energy includes this, on which the methods can differ much. PMe₃ is trimethylphosphine. HSE06-D3(BJ), RPBE and rev-vdW-DF2 are less sure here. Its own record lists a doubt.", "r²SCAN+rVV10": -0.75, "HSE06-D3(BJ)": -0.82, "rev-vdW-DF2": -0.67, "RPBE": 0.39}, {"member": "MgCl₂", "note": "[Mg with 1 PMe₃] + PMe₃ → [Mg with 2 PMe₃]. With 2 PMe₃, 1 of the surface's own Cl has gone to a new site, and that state's energy includes this, on which the methods can differ much. PMe₃ is trimethylphosphine. By a learned potential, the surface with 2 PMe₃ on its Mg atom is metastable by about 0.8 eV.", "r²SCAN+rVV10": -0.23, "HSE06-D3(BJ)": -0.36, "rev-vdW-DF2": -0.2, "RPBE": 0.69, "ωB97M-V": -0.28}, {"member": "MnCl₂", "note": "[Mn with 1 PMe₃] + PMe₃ → [Mn with 2 PMe₃]. With 2 PMe₃, 2 of the surface's own Cl have gone to new sites, and that state's energy includes this, on which the methods can differ much. PMe₃ is trimethylphosphine. By a learned potential, the surface with 2 PMe₃ on its Mn atom is metastable by about 0.6 eV.", "r²SCAN+rVV10": -0.62, "HSE06-D3(BJ)": -0.7, "rev-vdW-DF2": -0.62, "RPBE": 0.28, "ωB97M-V": -0.6}, {"member": "NiCl₂", "note": "[Ni with 1 PMe₃] + PMe₃ → [Ni with 2 PMe₃]. In r²SCAN+rVV10 another spin of the surface lies within 0.3 eV, which the other methods didn't calculate and may prefer. With 2 PMe₃, the Ni atom has moved 2.4 Å from its site, and is already partly removed. The Ni ion's spin changes, on which methods differ much. PMe₃ is trimethylphosphine. HSE06-D3(BJ), RPBE and rev-vdW-DF2 are less sure here.", "r²SCAN+rVV10": -0.36, "HSE06-D3(BJ)": -0.09, "rev-vdW-DF2": -0.92, "RPBE": 0.19}], "agreement": {"margin": 0.03, "all methods but RPBE": {"on_each_member's_sign": {"agree": 4, "disagree": 0}, "on_each_pair's_order": {"agree": 3, "disagree": 3}}, "all methods": {"on_each_member's_sign": {"agree": 0, "disagree": 4}, "on_each_pair's_order": {"agree": 2, "disagree": 4}}, "HSE06-D3(BJ) against r²SCAN+rVV10": {"on_each_member's_sign": {"agree": 4, "disagree": 0}, "on_each_pair's_order": {"agree": 5, "disagree": 1}, "mean_difference": -0.0025, "mean_absolute_difference_as_percent_of_the_mean_size": 28.1, "mean_absolute_difference_in_changes_between_members_as_percent_of_their_mean_size": 66.5}, "rev-vdW-DF2 against r²SCAN+rVV10": {"on_each_member's_sign": {"agree": 4, "disagree": 0}, "on_each_pair's_order": {"agree": 4, "disagree": 2}, "mean_difference": -0.113, "mean_absolute_difference_as_percent_of_the_mean_size": 34.2, "mean_absolute_difference_in_changes_between_members_as_percent_of_their_mean_size": 107.1}, "ωB97M-V against r²SCAN+rVV10": {"on_each_member's_sign": {"agree": 2, "disagree": 0}, "on_each_pair's_order": {"agree": 1, "disagree": 0}, "mean_difference": -0.015, "mean_absolute_difference_as_percent_of_the_mean_size": 8.2, "mean_absolute_difference_in_changes_between_members_as_percent_of_their_mean_size": 17.9}, "RPBE against r²SCAN+rVV10": {"on_each_member's_sign": {"agree": 0, "disagree": 4}, "on_each_pair's_order": {"agree": 3, "disagree": 3}, "mean_difference": 0.878, "mean_absolute_difference_as_percent_of_the_mean_size": 179.1, "mean_absolute_difference_in_changes_between_members_as_percent_of_their_mean_size": 98.4}}}, {"quantity": "the energy for the atom to leave with its ligands, in eV", "methods_and_checks": ["A model of a step in thermal atomic layer etching. Materials and reagents are varied systematically, so this pair needn't be a known or workable etch. Each value is the energy of its equation's right side less the left, so a large positive one is a very unfavourable step. What isn't in square brackets is a gas. Each gas is the one written molecule, though some would condense or form dimers, as those of Al and Ga do strongly. Plane-wave PAW DFT, with no zero-point terms. Learned potentials proposed the structures, r²SCAN+rVV10 converged them, and any other method is a single point on those. RPBE has no dispersion term, so can put a state that dispersion binds, as it does a large adsorbed molecule, far too high. This sort of step hasn't been checked against measurements on surfaces. With two or more ligands on the atom, one search alone can miss a far lower form. "], "members": [{"member": "FeCl₂", "note": "[Fe with 2 PMe₃] → [vacancy] + FeCl₂(PMe₃)₂. With 2 PMe₃, 2 of the surface's own Cl have gone to new sites, and that state's energy includes this, on which the methods can differ much. HSE06-D3(BJ), RPBE and rev-vdW-DF2 are less sure here. Its own record lists a doubt.", "r²SCAN+rVV10": 1.71, "HSE06-D3(BJ)": 3.13, "rev-vdW-DF2": 0.79, "RPBE": -1.49}, {"member": "MgCl₂", "note": "[Mg with 2 PMe₃] → [vacancy] + MgCl₂(PMe₃)₂. With 2 PMe₃, 1 of the surface's own Cl has gone to a new site, and that state's energy includes this, on which the methods can differ much. By a learned potential, the surface with 2 PMe₃ on its Mg atom is metastable by about 0.8 eV.", "r²SCAN+rVV10": 2.55, "HSE06-D3(BJ)": 2.82, "rev-vdW-DF2": 2.35, "RPBE": 0.25, "ωB97M-V": 2.77}, {"member": "MnCl₂", "note": "[Mn with 2 PMe₃] → [vacancy] + MnCl₂(PMe₃)₂. With 2 PMe₃, 2 of the surface's own Cl have gone to new sites, and that state's energy includes this, on which the methods can differ much. By a learned potential, the surface with 2 PMe₃ on its Mn atom is metastable by about 0.6 eV.", "r²SCAN+rVV10": 2.43, "HSE06-D3(BJ)": 2.8, "rev-vdW-DF2": 2.04, "RPBE": -0.15, "ωB97M-V": 2.79}, {"member": "NiCl₂", "note": "[Ni with 2 PMe₃] → [vacancy] + NiCl₂(PMe₃)₂. In r²SCAN+rVV10 another spin of the surface lies within 0.3 eV, which the other methods didn't calculate and may prefer. With 2 PMe₃, the Ni atom has moved 2.4 Å from its site, and is already partly removed. In r²SCAN+rVV10 another spin of NiCl₂(PMe₃)₂ lies within 0.3 eV, which the other methods didn't calculate and may prefer. HSE06-D3(BJ), RPBE and rev-vdW-DF2 are less sure here.", "r²SCAN+rVV10": 2.05, "HSE06-D3(BJ)": 1.95, "rev-vdW-DF2": 1.79, "RPBE": -0.43}], "agreement": {"margin": 0.03, "all methods but RPBE": {"on_each_member's_sign": {"agree": 4, "disagree": 0}, "on_each_pair's_order": {"agree": 2, "disagree": 3, "too_close_to_tell": 1}}, "all methods": {"on_each_member's_sign": {"agree": 1, "disagree": 3}, "on_each_pair's_order": {"agree": 2, "disagree": 3, "too_close_to_tell": 1}}, "HSE06-D3(BJ) against r²SCAN+rVV10": {"on_each_member's_sign": {"agree": 4, "disagree": 0}, "on_each_pair's_order": {"agree": 2, "disagree": 3, "too_close_to_tell": 1}, "mean_difference": 0.49, "mean_absolute_difference_as_percent_of_the_mean_size": 24.7, "mean_absolute_difference_in_changes_between_members_as_percent_of_their_mean_size": 160.7}, "rev-vdW-DF2 against r²SCAN+rVV10": {"on_each_member's_sign": {"agree": 4, "disagree": 0}, "on_each_pair's_order": {"agree": 6, "disagree": 0}, "mean_difference": -0.442, "mean_absolute_difference_as_percent_of_the_mean_size": 20.3, "mean_absolute_difference_in_changes_between_members_as_percent_of_their_mean_size": 79.0}, "ωB97M-V against r²SCAN+rVV10": {"on_each_member's_sign": {"agree": 2, "disagree": 0}, "on_each_pair's_order": {"agree": 0, "disagree": 0, "too_close_to_tell": 1}, "mean_difference": 0.29, "mean_absolute_difference_as_percent_of_the_mean_size": 11.6, "mean_absolute_difference_in_changes_between_members_as_percent_of_their_mean_size": 116.7}, "RPBE against r²SCAN+rVV10": {"on_each_member's_sign": {"agree": 1, "disagree": 3}, "on_each_pair's_order": {"agree": 6, "disagree": 0}, "mean_difference": -2.64, "mean_absolute_difference_as_percent_of_the_mean_size": 120.8, "mean_absolute_difference_in_changes_between_members_as_percent_of_their_mean_size": 96.6}}}, {"quantity": "the energy of the whole removal from this site, in eV", "methods_and_checks": ["A model of a step in thermal atomic layer etching. Materials and reagents are varied systematically, so this pair needn't be a known or workable etch. Each value is the energy of its equation's right side less the left, so a large positive one is a very unfavourable step. What isn't in square brackets is a gas. Each gas is the one written molecule, though some would condense or form dimers, as those of Al and Ga do strongly. Plane-wave PAW DFT, with no zero-point terms. Learned potentials proposed the structures, r²SCAN+rVV10 converged them, and any other method is a single point on those. RPBE has no dispersion term, so can put a state that dispersion binds, as it does a large adsorbed molecule, far too high. This sort of step hasn't been checked against measurements on surfaces. With two or more ligands on the atom, one search alone can miss a far lower form. "], "members": [{"member": "FeCl₂", "note": "[surface] + 2 PMe₃ → [vacancy] + FeCl₂(PMe₃)₂. HSE06-D3(BJ), RPBE and rev-vdW-DF2 are less sure here. Its own record lists a doubt.", "r²SCAN+rVV10": -0.39, "HSE06-D3(BJ)": 0.92, "rev-vdW-DF2": -1.09, "RPBE": -1.66}, {"member": "MgCl₂", "note": "[surface] + 2 PMe₃ → [vacancy] + MgCl₂(PMe₃)₂.", "r²SCAN+rVV10": 1.21, "HSE06-D3(BJ)": 1.23, "rev-vdW-DF2": 1.14, "RPBE": 0.5, "ωB97M-V": 1.38}, {"member": "MnCl₂", "note": "[surface] + 2 PMe₃ → [vacancy] + MnCl₂(PMe₃)₂.", "r²SCAN+rVV10": 0.55, "HSE06-D3(BJ)": 0.77, "rev-vdW-DF2": 0.25, "RPBE": -0.38, "ωB97M-V": 0.96}, {"member": "NiCl₂", "note": "[surface] + 2 PMe₃ → [vacancy] + NiCl₂(PMe₃)₂. In r²SCAN+rVV10 another spin of NiCl₂(PMe₃)₂ lies within 0.3 eV, which the other methods didn't calculate and may prefer. The Ni ion's spin changes, on which methods differ much. RPBE and rev-vdW-DF2 are less sure here.", "r²SCAN+rVV10": 0.04, "HSE06-D3(BJ)": 0.28, "rev-vdW-DF2": -0.72, "RPBE": -1.03, "ωB97M-V": 0.56}], "agreement": {"margin": 0.03, "all methods but RPBE": {"on_each_member's_sign": {"agree": 2, "disagree": 2}, "on_each_pair's_order": {"agree": 4, "disagree": 2}}, "all methods": {"on_each_member's_sign": {"agree": 1, "disagree": 3}, "on_each_pair's_order": {"agree": 4, "disagree": 2}}, "HSE06-D3(BJ) against r²SCAN+rVV10": {"on_each_member's_sign": {"agree": 3, "disagree": 1}, "on_each_pair's_order": {"agree": 4, "disagree": 2}, "mean_difference": 0.448, "mean_absolute_difference_as_percent_of_the_mean_size": 81.7, "mean_absolute_difference_in_changes_between_members_as_percent_of_their_mean_size": 73.3}, "rev-vdW-DF2 against r²SCAN+rVV10": {"on_each_member's_sign": {"agree": 3, "disagree": 1}, "on_each_pair's_order": {"agree": 6, "disagree": 0}, "mean_difference": -0.458, "mean_absolute_difference_as_percent_of_the_mean_size": 83.6, "mean_absolute_difference_in_changes_between_members_as_percent_of_their_mean_size": 46.5}, "ωB97M-V against r²SCAN+rVV10": {"on_each_member's_sign": {"agree": 3, "disagree": 0}, "on_each_pair's_order": {"agree": 3, "disagree": 0}, "mean_difference": 0.367, "mean_absolute_difference_as_percent_of_the_mean_size": 61.1, "mean_absolute_difference_in_changes_between_members_as_percent_of_their_mean_size": 29.9}, "RPBE against r²SCAN+rVV10": {"on_each_member's_sign": {"agree": 2, "disagree": 2}, "on_each_pair's_order": {"agree": 6, "disagree": 0}, "mean_difference": -0.995, "mean_absolute_difference_as_percent_of_the_mean_size": 181.7, "mean_absolute_difference_in_changes_between_members_as_percent_of_their_mean_size": 34.3}}}, {"quantity": "the energy of the whole removal from the bulk crystal, in eV", "methods_and_checks": ["A model of a step in thermal atomic layer etching. Materials and reagents are varied systematically, so this pair needn't be a known or workable etch. Each value is the energy of its equation's right side less the left, so a large positive one is a very unfavourable step. What isn't in square brackets is a gas. Each gas is the one written molecule, though some would condense or form dimers, as those of Al and Ga do strongly. Plane-wave PAW DFT, with no zero-point terms. Learned potentials proposed the structures, r²SCAN+rVV10 converged them, and any other method is a single point on those. RPBE has no dispersion term, so can put a state that dispersion binds, as it does a large adsorbed molecule, far too high. This sort of step hasn't been checked against measurements on surfaces. With two or more ligands on the atom, one search alone can miss a far lower form. "], "members": [{"member": "FeCl₂", "note": "[Fe's share of the crystal] + 2 PMe₃ → FeCl₂(PMe₃)₂. Its own record lists a doubt.", "r²SCAN+rVV10": -0.64, "HSE06-D3(BJ)": -0.37, "rev-vdW-DF2": -0.73, "RPBE": -1.17}, {"member": "MgCl₂", "note": "[Mg's share of the crystal] + 2 PMe₃ → MgCl₂(PMe₃)₂.", "r²SCAN+rVV10": 0.53, "HSE06-D3(BJ)": 0.53, "rev-vdW-DF2": 0.48, "RPBE": 0.04, "ωB97M-V": 0.69}, {"member": "MnCl₂", "note": "[Mn's share of the crystal] + 2 PMe₃ → MnCl₂(PMe₃)₂.", "r²SCAN+rVV10": 0.03, "HSE06-D3(BJ)": 0.17, "rev-vdW-DF2": -0.16, "RPBE": -0.58, "ωB97M-V": 0.34}, {"member": "NiCl₂", "note": "[Ni's share of the crystal] + 2 PMe₃ → NiCl₂(PMe₃)₂. In r²SCAN+rVV10 another spin of NiCl₂(PMe₃)₂ lies within 0.3 eV, which the other methods didn't calculate and may prefer. The Ni ion's spin changes, on which methods differ much.", "r²SCAN+rVV10": -0.77, "HSE06-D3(BJ)": -0.46, "rev-vdW-DF2": -1.44, "RPBE": -1.53, "ωB97M-V": -0.29}], "agreement": {"margin": 0.03, "all methods but RPBE": {"on_each_member's_sign": {"agree": 3, "disagree": 1}, "on_each_pair's_order": {"agree": 6, "disagree": 0}}, "all methods": {"on_each_member's_sign": {"agree": 3, "disagree": 1}, "on_each_pair's_order": {"agree": 6, "disagree": 0}}, "HSE06-D3(BJ) against r²SCAN+rVV10": {"on_each_member's_sign": {"agree": 3, "disagree": 0, "too_close_to_tell": 1}, "on_each_pair's_order": {"agree": 6, "disagree": 0}, "mean_difference": 0.18, "mean_absolute_difference_as_percent_of_the_mean_size": 36.5, "mean_absolute_difference_in_changes_between_members_as_percent_of_their_mean_size": 23.2}, "rev-vdW-DF2 against r²SCAN+rVV10": {"on_each_member's_sign": {"agree": 3, "disagree": 0, "too_close_to_tell": 1}, "on_each_pair's_order": {"agree": 6, "disagree": 0}, "mean_difference": -0.25, "mean_absolute_difference_as_percent_of_the_mean_size": 50.8, "mean_absolute_difference_in_changes_between_members_as_percent_of_their_mean_size": 42.9}, "ωB97M-V against r²SCAN+rVV10": {"on_each_member's_sign": {"agree": 2, "disagree": 0, "too_close_to_tell": 1}, "on_each_pair's_order": {"agree": 3, "disagree": 0}, "mean_difference": 0.317, "mean_absolute_difference_as_percent_of_the_mean_size": 71.4, "mean_absolute_difference_in_changes_between_members_as_percent_of_their_mean_size": 24.6}, "RPBE against r²SCAN+rVV10": {"on_each_member's_sign": {"agree": 3, "disagree": 0, "too_close_to_tell": 1}, "on_each_pair's_order": {"agree": 6, "disagree": 0}, "mean_difference": -0.598, "mean_absolute_difference_as_percent_of_the_mean_size": 121.3, "mean_absolute_difference_in_changes_between_members_as_percent_of_their_mean_size": 19.5}}}]}